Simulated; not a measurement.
{"series": "Selective deposition: MoO₂Cl₂ [dichlorodioxomolybdenum] on a layer of aniline on each surface", "what_changes": "the surface", "about": "These values are gathered from the members' own records, and the series may have further members that aren't given here. A pair of members is compared in the methods that have both. The methods disagree on it if two put it in opposite orders, each by more than any stated margin, and it's otherwise too close to tell if one is within that margin. Signs are counted likewise. A percentage is null where the mean size is within the margin. Agreement between methods doesn't show that they're right.", "quantities": [{"quantity": "the whole precursor's adsorption energy on the full layer, in eV", "methods_and_checks": ["Plane-wave PAW DFT on slabs in the DFT code. Learned potentials proposed the structures, r²SCAN+rVV10 converged them, and any other method is a single point on those. Energies have no zero-point terms. Each member has the fastest of its searched reactions, by transition-state theory at 250 °C and 10 Pa, so the sort can change along the series. A product can fall back until its by-product leaves, or until a further step uses it up, which is assumed to take a second. An H atom that splits off an arriving molecule on a metal is assumed not to return. The layer is one packing in a small periodic cell, on an ideal slab, and a missing molecule repeats in every cell. A real layer has a range of gaps, and boundaries and dirt, and can spread aside to make room. A co-reactant can also change it, as by hydrolysing a silane's remaining ligands. So these numbers don't say whether a real film grows. No barrier in a layer has been checked against a measurement. Forty cases on layers were searched again, from another seed and with twice the effort. In r²SCAN+rVV10, 76 bound states moved by 0.06 eV on average (5% of the binding), and three were lower by 0.2 to 0.9 eV. 126 reactions' tops moved by 0.15 eV (13% of their mean distance from the gas's level): 12 were lower by 0.2 to 1.3 eV, and 14 higher by 0.2 to 1.0. So the fastest rate at 250 °C moved over a hundredfold on 17 of 75 faces. Both searches share their potentials and their rules for sites, and can miss the same path. These are calculated steps on ideal slabs, and no forecast of whether or where a film grows, even where the methods agree. A rule that we built on such steps called 22 of 50 published cases of selective deposition rightly (44%), where always saying “no selectivity” gets 25."], "members": [{"member": "Mo(110), with half a layer of O in threefold hollows (2×1)", "r²SCAN+rVV10": -0.56, "rev-vdW-DF2": -0.45, "optB88-vdW": -0.62}, {"member": "Ru(0001), with a quarter layer of O in hcp hollows (2×2)", "r²SCAN+rVV10": -0.73, "rev-vdW-DF2": -0.57, "optB88-vdW": -0.77}, {"member": "W(110), with half a layer of O in threefold hollows (2×1)", "r²SCAN+rVV10": -0.42, "rev-vdW-DF2": -0.33, "optB88-vdW": -0.46}, {"member": "aminated monoclinic HfO₂(001), with 3.8 bridging NH₂ and 3.8 bridging OH per nm²", "r²SCAN+rVV10": -0.61, "rev-vdW-DF2": -0.41, "optB88-vdW": -0.64, "HSE06-D3(BJ)": -0.72}, {"member": "amorphous Al₂O₃ with 7.2 F per nm²", "r²SCAN+rVV10": -1.02, "rev-vdW-DF2": -0.75, "optB88-vdW": -0.98, "HSE06-D3(BJ)": -1.09, "ωB97M-V": -0.95}, {"member": "amorphous Al₂O₃ with 7.2 OH per nm²", "r²SCAN+rVV10": -0.31, "rev-vdW-DF2": -0.26, "optB88-vdW": -0.39, "HSE06-D3(BJ)": -0.38}, {"member": "amorphous HfO₂ with 6.7 OH per nm²", "r²SCAN+rVV10": -0.51, "rev-vdW-DF2": -0.35, "optB88-vdW": -0.58, "HSE06-D3(BJ)": -0.58}, {"member": "amorphous InGaZnO₄ with 6.9 OH per nm²", "r²SCAN+rVV10": -0.63, "rev-vdW-DF2": -0.5, "optB88-vdW": -0.73, "HSE06-D3(BJ)": -0.73}, {"member": "amorphous MoO₃ with 4.1 OH per nm² (a model of molybdenum's native oxide)", "r²SCAN+rVV10": -0.9, "rev-vdW-DF2": -0.67, "optB88-vdW": -0.98, "HSE06-D3(BJ)": -0.87}, {"member": "amorphous SiO₂ with 4.1 OH per nm²", "r²SCAN+rVV10": -0.59, "rev-vdW-DF2": -0.5, "optB88-vdW": -0.71, "HSE06-D3(BJ)": -0.7, "ωB97M-V": -0.63}, {"member": "amorphous Ta₂O₅ with 4.7 OH per nm²", "r²SCAN+rVV10": -0.54, "rev-vdW-DF2": -0.44, "optB88-vdW": -0.61, "HSE06-D3(BJ)": -0.67}, {"member": "amorphous TiO₂ with 4.1 OH per nm²", "r²SCAN+rVV10": -1.46, "rev-vdW-DF2": -1.19, "optB88-vdW": -1.48, "HSE06-D3(BJ)": -1.57}, {"member": "bare C54-TiSi₂(001)", "note": "It binds more strongly beyond a barrier to its entry.", "r²SCAN+rVV10": -0.37, "rev-vdW-DF2": -0.33, "optB88-vdW": -0.46}, {"member": "bare Co(0001)", "r²SCAN+rVV10": -1.93, "rev-vdW-DF2": -1.35, "optB88-vdW": -1.36}, {"member": "bare Cu(100)", "r²SCAN+rVV10": -0.67, "rev-vdW-DF2": -0.56, "optB88-vdW": -0.77}, {"member": "bare Cu(110)", "note": "It binds more strongly beyond a barrier to its entry.", "r²SCAN+rVV10": -0.77, "rev-vdW-DF2": -0.59, "optB88-vdW": -0.79}, {"member": "bare Cu(111)", "r²SCAN+rVV10": -0.36, "rev-vdW-DF2": -0.33, "optB88-vdW": -0.46}, {"member": "bare Ir(111)", "rev-vdW-DF2": -2.29, "optB88-vdW": -2.33}, {"member": "bare Mo(110)", "note": "It's held by a transfer of charge, with no bond, and so this depends on its coverage.", "r²SCAN+rVV10": -1.15, "rev-vdW-DF2": -0.97, "optB88-vdW": -1.16}, {"member": "bare NiAl(110)", "note": "It binds more strongly beyond a barrier to its entry.", "r²SCAN+rVV10": -0.38, "rev-vdW-DF2": -0.35, "optB88-vdW": -0.48}, {"member": "bare NiSi(010), in the setting Pnma, whose b is the shortest axis", "r²SCAN+rVV10": -0.72, "rev-vdW-DF2": -0.64, "optB88-vdW": -0.86}, {"member": "bare Pt(111)", "r²SCAN+rVV10": -1.49, "rev-vdW-DF2": -1.1, "optB88-vdW": -1.27}, {"member": "bare Rh(111)", "r²SCAN+rVV10": -1.09, "rev-vdW-DF2": -0.87, "optB88-vdW": -1.07}, {"member": "bare Ru(0001)", "r²SCAN+rVV10": -3.25, "rev-vdW-DF2": -2.72, "optB88-vdW": -2.75}, {"member": "bare Ru(10-10)", "r²SCAN+rVV10": -1.12, "rev-vdW-DF2": -1.0, "optB88-vdW": -1.38}, {"member": "bare TiN(100)", "note": "It binds more strongly beyond a barrier to its entry.", "r²SCAN+rVV10": -0.41, "rev-vdW-DF2": -0.35, "optB88-vdW": -0.48}, {"member": "bare W(110)", "r²SCAN+rVV10": -2.98, "rev-vdW-DF2": -2.43, "optB88-vdW": -2.46}, {"member": "bare WC(0001), ending in W", "r²SCAN+rVV10": -1.3, "rev-vdW-DF2": -1.1, "optB88-vdW": -1.31}, {"member": "bare amorphous HfO₂", "r²SCAN+rVV10": -1.64, "rev-vdW-DF2": -1.32, "optB88-vdW": -1.52, "HSE06-D3(BJ)": -1.83}, {"member": "bare cubic TaN(100), distorted", "note": "It's held by a transfer of charge, with no bond, and so this depends on its coverage. Our TaN(100) has only three planes, which may be too few. ", "r²SCAN+rVV10": -1.49, "rev-vdW-DF2": -1.13, "optB88-vdW": -1.4}, {"member": "bare tetragonal W₂N(001), of the β-Mo₂N type", "r²SCAN+rVV10": -1.34, "optB88-vdW": -1.05}, {"member": "dried amorphous SiO₂, with strained, exposed Si and 1.4 free OH per nm²", "r²SCAN+rVV10": -0.79, "rev-vdW-DF2": -0.58, "optB88-vdW": -0.78, "HSE06-D3(BJ)": -0.82}, {"member": "hydroxylated hexagonal La₂O₃(0001), with 10.0 OH per nm²", "r²SCAN+rVV10": -0.81, "rev-vdW-DF2": -0.65, "optB88-vdW": -0.89, "HSE06-D3(BJ)": -0.89}, {"member": "hydroxylated monoclinic HfO₂(-111), with 2.3 terminal OH and 2.3 bridging OH per nm²", "r²SCAN+rVV10": -0.32, "rev-vdW-DF2": -0.27, "optB88-vdW": -0.41, "HSE06-D3(BJ)": -0.41}, {"member": "hydroxylated monoclinic ZrO₂(-111), with 4.5 bridging OH per nm²", "r²SCAN+rVV10": -2.2, "rev-vdW-DF2": -1.83, "optB88-vdW": -2.0, "HSE06-D3(BJ)": -2.31}, {"member": "hydroxylated wurtzite ZnO(0001), with 5.6 bridging OH per nm²", "r²SCAN+rVV10": -0.38, "rev-vdW-DF2": -0.3, "optB88-vdW": -0.45, "HSE06-D3(BJ)": -0.44}, {"member": "wurtzite CoO(0001) with 5.7 bridging OH per nm² (a model of cobalt's native oxide)", "note": "On the cobalt oxide, rev-vdW-DF2 and optB88-vdW nearly close the slab's gap (to 0.1 and 0.2 eV, against 0.9 in r²SCAN+rVV10 and 2.6 in HSE06-D3(BJ)), so their values there deserve less trust. For two layers' loss by heat they put the products 0.4 to 1.1 eV (18 to 36%) below r²SCAN+rVV10's, where HSE06-D3(BJ) put them 0.3 eV above.", "r²SCAN+rVV10": -1.95, "rev-vdW-DF2": -1.87, "optB88-vdW": -2.09, "HSE06-D3(BJ)": -1.93}]}, {"quantity": "the energy of the fastest reaction's top on the full layer, from the reactants, in eV"}, {"quantity": "the whole precursor's adsorption energy on the layer with one molecule missing, in eV", "methods_and_checks": ["Plane-wave PAW DFT on slabs in the DFT code. Learned potentials proposed the structures, r²SCAN+rVV10 converged them, and any other method is a single point on those. Energies have no zero-point terms. Each member has the fastest of its searched reactions, by transition-state theory at 250 °C and 10 Pa, so the sort can change along the series. A product can fall back until its by-product leaves, or until a further step uses it up, which is assumed to take a second. An H atom that splits off an arriving molecule on a metal is assumed not to return. The layer is one packing in a small periodic cell, on an ideal slab, and a missing molecule repeats in every cell. A real layer has a range of gaps, and boundaries and dirt, and can spread aside to make room. A co-reactant can also change it, as by hydrolysing a silane's remaining ligands. So these numbers don't say whether a real film grows. No barrier in a layer has been checked against a measurement. Forty cases on layers were searched again, from another seed and with twice the effort. In r²SCAN+rVV10, 76 bound states moved by 0.06 eV on average (5% of the binding), and three were lower by 0.2 to 0.9 eV. 126 reactions' tops moved by 0.15 eV (13% of their mean distance from the gas's level): 12 were lower by 0.2 to 1.3 eV, and 14 higher by 0.2 to 1.0. So the fastest rate at 250 °C moved over a hundredfold on 17 of 75 faces. Both searches share their potentials and their rules for sites, and can miss the same path. These are calculated steps on ideal slabs, and no forecast of whether or where a film grows, even where the methods agree. A rule that we built on such steps called 22 of 50 published cases of selective deposition rightly (44%), where always saying “no selectivity” gets 25."], "members": [{"member": "Mo(110), with half a layer of O in threefold hollows (2×1)", "r²SCAN+rVV10": -2.12, "rev-vdW-DF2": -1.61, "optB88-vdW": -1.84}, {"member": "Ru(0001), with a quarter layer of O in hcp hollows (2×2)", "r²SCAN+rVV10": -2.09, "rev-vdW-DF2": -1.62, "optB88-vdW": -1.74}, {"member": "W(110), with half a layer of O in threefold hollows (2×1)", "r²SCAN+rVV10": -2.7, "rev-vdW-DF2": -2.13, "optB88-vdW": -2.31}, {"member": "aminated monoclinic HfO₂(001), with 3.8 bridging NH₂ and 3.8 bridging OH per nm²", "r²SCAN+rVV10": -1.58, "optB88-vdW": -1.39, "HSE06-D3(BJ)": -1.66, "ωB97M-V": -1.74}, {"member": "amorphous Al₂O₃ with 7.2 OH per nm²", "r²SCAN+rVV10": -0.62, "rev-vdW-DF2": -0.4, "optB88-vdW": -0.68, "HSE06-D3(BJ)": -0.57}, {"member": "amorphous HfO₂ with 6.7 OH per nm²", "r²SCAN+rVV10": -1.29, "rev-vdW-DF2": -0.87, "HSE06-D3(BJ)": -1.29}, {"member": "amorphous InGaZnO₄ with 6.9 OH per nm²", "r²SCAN+rVV10": -1.11, "rev-vdW-DF2": -0.81, "optB88-vdW": -1.09, "HSE06-D3(BJ)": -1.22}, {"member": "amorphous MoO₃ with 4.1 OH per nm² (a model of molybdenum's native oxide)", "r²SCAN+rVV10": -1.09, "rev-vdW-DF2": -0.87, "HSE06-D3(BJ)": -1.13}, {"member": "amorphous SiO₂ with 4.1 OH per nm²", "r²SCAN+rVV10": -0.75, "rev-vdW-DF2": -0.58, "optB88-vdW": -0.81, "HSE06-D3(BJ)": -0.8}, {"member": "amorphous Ta₂O₅ with 4.7 OH per nm²", "r²SCAN+rVV10": -0.65, "rev-vdW-DF2": -0.47, "optB88-vdW": -0.7, "HSE06-D3(BJ)": -0.76}, {"member": "amorphous TiO₂ with 4.1 OH per nm²", "r²SCAN+rVV10": -1.45, "rev-vdW-DF2": -1.2, "optB88-vdW": -1.45, "HSE06-D3(BJ)": -1.56}, {"member": "bare C54-TiSi₂(001)", "r²SCAN+rVV10": -2.6, "rev-vdW-DF2": -2.29, "optB88-vdW": -2.45}, {"member": "bare Co(0001)", "r²SCAN+rVV10": -2.94, "rev-vdW-DF2": -2.66, "optB88-vdW": -2.71}, {"member": "bare Cu(100)", "r²SCAN+rVV10": -2.47, "rev-vdW-DF2": -1.8, "optB88-vdW": -2.01}, {"member": "bare Cu(110)", "r²SCAN+rVV10": -2.87, "rev-vdW-DF2": -2.14, "optB88-vdW": -2.28}, {"member": "bare Cu(111)", "note": "It binds more strongly beyond a barrier to its entry.", "r²SCAN+rVV10": -0.39, "rev-vdW-DF2": -0.32, "optB88-vdW": -0.45}, {"member": "bare Ir(111)", "note": "The full layer's own pose binds less well without the missing molecule.", "r²SCAN+rVV10": -2.65, "rev-vdW-DF2": -2.09, "optB88-vdW": -2.09}, {"member": "bare Mo(110)", "r²SCAN+rVV10": -5.66, "rev-vdW-DF2": -5.1, "optB88-vdW": -5.16}, {"member": "bare NiAl(110)", "r²SCAN+rVV10": -2.36, "rev-vdW-DF2": -1.93, "optB88-vdW": -2.15}, {"member": "bare NiSi(010), in the setting Pnma, whose b is the shortest axis", "r²SCAN+rVV10": -2.76, "rev-vdW-DF2": -2.21, "optB88-vdW": -2.41}, {"member": "bare Pt(111)", "r²SCAN+rVV10": -2.08, "rev-vdW-DF2": -1.63, "optB88-vdW": -1.75}, {"member": "bare Rh(111)", "r²SCAN+rVV10": -2.77, "rev-vdW-DF2": -2.31, "optB88-vdW": -2.33}, {"member": "bare Ru(0001)", "r²SCAN+rVV10": -3.11, "rev-vdW-DF2": -2.61, "optB88-vdW": -2.6}, {"member": "bare Ru(10-10)", "r²SCAN+rVV10": -2.57, "rev-vdW-DF2": -2.11, "optB88-vdW": -2.19}, {"member": "bare TiN(100)", "r²SCAN+rVV10": -3.96, "rev-vdW-DF2": -3.45, "optB88-vdW": -3.73}, {"member": "bare W(110)", "r²SCAN+rVV10": -5.73, "rev-vdW-DF2": -5.16, "optB88-vdW": -5.2}, {"member": "bare WC(0001), ending in W", "r²SCAN+rVV10": -4.68, "rev-vdW-DF2": -4.37, "optB88-vdW": -4.38}, {"member": "bare amorphous HfO₂", "r²SCAN+rVV10": -2.24, "rev-vdW-DF2": -1.71, "optB88-vdW": -1.92, "HSE06-D3(BJ)": -2.62}, {"member": "bare cubic TaN(100), distorted", "note": "Our TaN(100) has only three planes, which may be too few. ", "r²SCAN+rVV10": -6.05, "rev-vdW-DF2": -5.14, "optB88-vdW": -5.42}, {"member": "bare tetragonal W₂N(001), of the β-Mo₂N type", "r²SCAN+rVV10": -6.13, "rev-vdW-DF2": -5.32, "optB88-vdW": -5.4}, {"member": "dried amorphous SiO₂, with strained, exposed Si and 1.4 free OH per nm²", "rev-vdW-DF2": -0.72, "optB88-vdW": -0.91, "HSE06-D3(BJ)": -0.75}, {"member": "hydroxylated hexagonal La₂O₃(0001), with 10.0 OH per nm²", "r²SCAN+rVV10": -1.66, "rev-vdW-DF2": -1.36, "optB88-vdW": -1.64, "HSE06-D3(BJ)": -1.72}, {"member": "hydroxylated monoclinic HfO₂(-111), with 2.3 terminal OH and 2.3 bridging OH per nm²", "r²SCAN+rVV10": -1.33, "rev-vdW-DF2": -1.01, "optB88-vdW": -1.28, "HSE06-D3(BJ)": -1.38}, {"member": "hydroxylated monoclinic ZrO₂(-111), with 4.5 bridging OH per nm²", "r²SCAN+rVV10": -2.16, "rev-vdW-DF2": -1.82, "optB88-vdW": -2.04, "HSE06-D3(BJ)": -2.31}, {"member": "hydroxylated wurtzite ZnO(0001), with 5.6 bridging OH per nm²", "r²SCAN+rVV10": -1.13, "rev-vdW-DF2": -0.73, "optB88-vdW": -1.0, "HSE06-D3(BJ)": -1.25}, {"member": "wurtzite CoO(0001) with 5.7 bridging OH per nm² (a model of cobalt's native oxide)", "note": "On the cobalt oxide, rev-vdW-DF2 and optB88-vdW nearly close the slab's gap (to 0.1 and 0.2 eV, against 0.9 in r²SCAN+rVV10 and 2.6 in HSE06-D3(BJ)), so their values there deserve less trust. For two layers' loss by heat they put the products 0.4 to 1.1 eV (18 to 36%) below r²SCAN+rVV10's, where HSE06-D3(BJ) put them 0.3 eV above.", "r²SCAN+rVV10": -2.24, "rev-vdW-DF2": -2.0, "optB88-vdW": -2.19, "HSE06-D3(BJ)": -2.17}]}, {"quantity": "the energy of the fastest reaction's top on the layer with one molecule missing, from the reactants, in eV"}]}